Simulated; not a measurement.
{"material": "Pmmn RuB₂(001) on R3c LiNbO₃(11-20)", "family": "metals on semiconductors and insulators", "design": {"substrate": "LiNbO3", "film": "RuB2", "fit": 1}, "method": "One abrupt interface between two stoichiometric slabs in vacuum, at 0 K, with the film strained to the substrate. Indices are on the axes of each space group's standard setting. Each crystal was relaxed beforehand in r²SCAN+rVV10 in VASP. The learned potential PET-MAD ranked its faces and endings, and with D3 chose the arrangement, and but for magnetic metals and some other magnets set the film's thinning and inner displacements and each slab's far face, which DFT holds as they are. r²SCAN+rVV10 in our DFT code (PAW, 480 eV, dipole correction) relaxed up to 6 Å on each side of the interface, and the same atoms of each slab alone, for up to three pairs of endings. The values are those of the pair with the highest work of separation less the cost of its two cuts, which is the potential's less what the bare slabs gain in DFT. That pair's bare substrate is then looked up in a table, made once beforehand, of the slabs that this library's calculations relaxed for the same cut of that face. The lowest in the same cell and on the same k-mesh is taken, unless one on another mesh, or in a smaller cell that tiles this one, is clearly lower. Any with more paired anions is passed over. The table's slab is run as it stands, in this cell and on this k-mesh, and here it's 0.10 J/m² lower than the search's own. So the work of separation, the substrate's bare levels and the dipole are that slab's. The bare film is the search's own, and may not be its lowest. The field that carries the joined cell's band edges to the interface is still fitted with the search's own slab. Band edges are those of the unstrained bulk crystals in HSE06, plus any spin–orbit shift, lined up by the atoms' potentials in each slab's middle, and followed to the interface along any field there. The spin–orbit shifts of LiNbO₃ are from r²SCAN in VASP.", "check_against_measurements": {"summary": "The barriers were compared with published measurements on 249 pairs, whatever face was measured and with a pair's two barriers related by its measured gap, and were 0.45 eV off for electrons and 0.53 for holes (root mean square), with the largest misses on wide gaps. Their differences between two substrates under one metal beat predicting none, though for electrons only narrowly without the gaps of over 5 eV, but those between two metals on one substrate didn't: they were 0.44 eV off against 0.38, though 70% of those measured at 0.2 eV or more had the right sign. The works were compared with those of 62 pairs, mostly from liquid drops on ceramics or glass and then raised by 28% (the median by which the solid metals' calculated surface energies exceed their liquids' measured surface tensions), and were 0.76 J/m² too high on average, most of all on nitrides, SiC and diamond, and their differences were worse than predicting none (1.04 against 0.54 J/m²). The dipole is unchecked. Where two metals' barriers were calculated to differ by 0.65 eV or more, the measured difference was typically a third of that, so a ranking of metals is the calculation's, and may not hold in real contacts. The 25 electron barriers that were calculated at 0.6 eV or less, with 1.5 eV or more for holes, were 0.5 eV too low on average. About a fifth of the library was added after this comparison: most of its magnets, ordered alloys and semimetals, every crystal of over 24 atoms, and those with Pr, Nd or a noble gas. Eleven electron barriers with those metals, seven of them Cr's, were then 0.77 eV off, or 0.43 without Cr on BN, which was 2.2 eV too low. Three more were stopped unfinished.", "properties": {"electron barrier": {"bar": "missed, with an error in a change of substrate of 0.63 eV, against a bar of 0.40 and 1.31 for predicting no change", "least_change_taken_as_resolved": "0.65 eV"}, "hole barrier": {"bar": "missed, with an error in a change of substrate of 0.80 eV, against a bar of 0.40 and 1.71 for predicting no change", "least_change_taken_as_resolved": "0.8 eV"}}, "failed": {"a barrier's change between two metals on one substrate": "an error of 0.44 eV, against a bar of 0.40 and 0.38 for predicting no change", "work of separation": "an error in a change of 1.04 J/m², against a bar of 0.45 and 0.54 for predicting no change"}}, "known_limit": "Against measurements of liquid metals on crystals with a gap, this method's works of separation did worse than predicting no change. They are those of ideal, clean faces, and can be many times the measured ones, above all on diamond, SiC and nitrides. Our DFT code often warns that a k-mesh, which is shifted off Γ, lacks the crystal's symmetry. For 107 bulk crystals with that warning, the HSE06 gaps were within 0.1 eV of VASP's. Its effect on the slabs is untested.", "warnings": ["Nothing tests how far the two crystals would react in time, or whether this interface could be grown. Other faces, endings or oxygen contents can give very different values."], "caution": "Some of these results are doubtful; see the notes after them.", "substrate": {"formula": "LiNbO3", "space_group": "R3c", "lattice_lengths_A": [5.112, 5.112, 13.817], "face": "(11-20)", "cells_in_the_ending": 1, "outer_planes_before_relaxing": "O₂, O at 0.3 Å, Li₂Nb₂ at 1.0 Å, O₂ at 1.8 Å", "on_the_relaxed_bare_face": "each element's outermost atom lies at a depth of 0.0 Å for O, 1.3 Å for Nb and 1.6 Å for Li", "hse06_gap_eV": 4.98, "r2scan_rvv10_gap_without_spin_orbit_coupling_eV": 4.02, "spin_orbit_coupling_included": true, "bare_ionisation_energy_eV": 9.14, "bare_electron_affinity_eV": 4.15}, "film": {"formula": "RuB2", "space_group": "Pmmn", "lattice_lengths_A": [2.861, 4.645, 4.038], "face": "(001)", "cells_in_the_ending": 1, "outer_planes_before_relaxing": "Ru, B₂ at 0.8 Å, B₂ at 2.0 Å, Ru at 2.8 Å", "on_the_relaxed_bare_face": "each element's outermost atom lies at a depth of 0.0 Å for Ru and 0.7 Å for B", "note": "The lattice lengths are the unstrained crystal's, and the bare levels the strained film's.", "bare_work_function_eV": 3.59}, "fit": "3 cells of RuB₂(001) on 1 of LiNbO₃(11-20), with [1-10] along [1-10-1], in 40.8 Å² and 134 atoms; the film is strained by +3.2% and −0.8% in the plane and −0.3% along its normal", "values": {"electron_barrier_eV": 1.06, "hole_barrier_eV": 3.92, "work_of_separation_J_per_m2": 1.65, "shortest_distance_across_A": 1.99, "interface_dipole_eV": -1.63}, "standard_errors": {}, "definitions": {"electron_barrier_eV": "The substrate's conduction edge less the Fermi level.", "hole_barrier_eV": "The Fermi level less the substrate's valence edge.", "work_of_separation_J_per_m2": "The energy to part the interface into two relaxed slabs, with the film still strained.", "shortest_distance_across_A": "The shortest distance between an atom of the substrate and one of the film.", "interface_dipole_eV": "How far joining raises the film's levels against the substrate's, from where a common vacuum level puts them."}, "search": ["the learned potential PET-MAD, with D3's dispersion, relaxed 32 placings of 2 pairs of endings, and has a work of separation of 1.94 J/m² for this one, against its own bare slabs", "LiNbO₃ ends, before relaxing and in one cell of its face, in O₂, O at 0.3 Å, Li₂Nb₂ at 1.0 Å, O₂ at 1.8 Å", "RuB₂ ends, before relaxing and in one cell of its face, in Ru, B₂ at 0.8 Å, B₂ at 2.0 Å, Ru at 2.8 Å"], "other_endings": ["with LiNbO₃ ending in O, O at 0.7 Å, O at 1.0 Å, Li₂Nb₂ at 1.7 Å (the cut goes through a plane of O₃, and leaves it partly filled, with O), the search's own cells rank 0.06 J/m² behind in the same DFT, and that pair was taken no further"], "bonding": "shortest distance across 1.99 Å (Ru–O, the film's atom first); contacts within 1.17 times their covalent radii and 0.7 Å of both atoms' shortest: Ru–O 7.4 per nm² at 1.99–2.13 Å, Ru–Nb 2.5 per nm² at 2.81 Å", "structure": {"cell_A": [[5.47, 0.0, 0.0], [0.692, 7.455, 0.0], [0.0, 0.0, 46.08]], "symbols": "O O O Li Li Nb Nb O O O O O O Li Li Nb Nb O O O O O O Li Li Nb Nb O O O O O O Li Li Nb Nb O O O O O O Li Li Nb Nb O O O O O O Li Li Nb Nb O O O O O O Li Li Nb Nb O O O O O O Li Li Nb Nb O O O Ru B B B B Ru Ru B B B B Ru Ru B B B B Ru Ru B B B B Ru Ru B B B B Ru Ru B B B B Ru Ru B B B B Ru Ru B B B B Ru Ru B B B B Ru", "substrate_atoms": 80, "positions_from_the_learned_potential_A": [[4.74, 6.53, 6.94], [2.47, 2.19, 7.07], [0.58, 4.11, 7.17], [3.53, 3.79, 7.71], [2.83, 0.3, 7.68], [0.92, 2.32, 7.98], [0.65, 5.93, 7.86], [0.73, 0.36, 8.01], [2.71, 5.44, 8.7], [4.52, 2.68, 8.92], [1.71, 2.8, 9.61], [5.45, 5.62, 9.55], [3.28, 0.34, 9.74], [6.03, 7.36, 10.58], [5.73, 3.83, 10.5], [3.5, 5.82, 10.34], [3.4, 2.08, 10.42], [3.7, 4.1, 11.08], [5.14, 1.73, 11.35], [2.12, 6.5, 11.39], [4.9, 6.46, 12.0], [2.43, 1.81, 12.08], [0.98, 4.07, 12.33], [3.08, 3.73, 12.99], [2.74, 0.0, 12.99], [0.55, 2.1, 12.99], [0.89, 5.83, 12.99], [0.64, 0.35, 13.66], [2.79, 5.52, 13.9], [4.56, 2.76, 13.98], [1.82, 2.76, 14.56], [5.53, 5.52, 14.65], [3.37, 0.35, 14.89], [0.0, 0.0, 15.55], [0.35, 3.73, 15.55], [3.63, 5.83, 15.55], [3.28, 2.1, 15.55], [3.72, 4.07, 16.21], [5.18, 1.79, 16.45], [2.17, 6.49, 16.54], [4.91, 6.49, 17.12], [2.44, 1.79, 17.2], [0.98, 4.07, 17.44], [3.08, 3.73, 18.11], [2.74, 0.0, 18.11], [0.55, 2.1, 18.11], [0.89, 5.83, 18.11], [0.64, 0.35, 18.77], [2.79, 5.52, 19.01], [4.56, 2.76, 19.1], [1.82, 2.76, 19.67], [5.53, 5.52, 19.76], [3.37, 0.35, 20.0], [0.0, 0.0, 20.66], [0.35, 3.73, 20.66], [3.63, 5.83, 20.66], [3.28, 2.1, 20.66], [3.72, 4.07, 21.32], [5.18, 1.79, 21.64], [2.16, 6.48, 21.69], [4.87, 6.49, 22.27], [2.43, 1.83, 22.37], [0.96, 4.08, 22.62], [3.04, 3.75, 23.07], [2.68, 0.01, 23.15], [0.63, 2.12, 23.24], [0.86, 5.87, 23.23], [0.66, 0.34, 23.87], [2.8, 5.38, 24.05], [4.43, 2.79, 24.1], [1.71, 2.67, 25.03], [5.58, 5.67, 24.98], [3.25, 0.29, 25.06], [0.3, 0.01, 25.77], [0.52, 3.27, 26.65], [3.65, 5.75, 25.61], [3.47, 2.09, 25.55], [3.83, 4.04, 26.49], [5.04, 1.56, 26.56], [2.3, 6.42, 26.65], [0.35, 3.57, 39.14], [5.39, 1.54, 38.47], [2.36, 3.11, 38.47], [5.02, 3.06, 37.33], [1.14, 4.08, 37.33], [4.67, 1.08, 36.43], [0.34, 3.57, 35.26], [5.44, 1.57, 34.41], [2.31, 3.09, 34.41], [5.04, 3.08, 33.31], [1.11, 4.06, 33.31], [4.67, 1.09, 32.46], [0.35, 3.57, 31.27], [5.44, 1.58, 30.39], [2.3, 3.07, 30.37], [5.11, 3.11, 29.26], [1.1, 4.05, 29.25], [4.68, 1.11, 28.51], [4.22, 6.05, 39.14], [3.8, 4.03, 38.47], [0.77, 5.59, 38.47], [3.43, 5.54, 37.33], [5.02, 6.56, 37.33], [3.08, 3.57, 36.43], [4.22, 6.06, 35.26], [3.85, 4.06, 34.41], [0.71, 5.57, 34.41], [3.45, 5.57, 33.31], [4.99, 6.54, 33.31], [3.08, 3.57, 32.45], [4.22, 6.05, 31.28], [3.86, 4.07, 30.38], [0.71, 5.55, 30.38], [3.53, 5.6, 29.26], [4.99, 6.54, 29.27], [3.12, 3.58, 28.49], [1.94, 1.08, 39.14], [2.21, 6.51, 38.47], [3.96, 0.62, 38.47], [1.14, 0.57, 37.33], [2.73, 1.59, 37.33], [1.49, 6.05, 36.43], [1.94, 1.09, 35.26], [2.26, 6.54, 34.41], [3.9, 0.6, 34.41], [1.16, 0.6, 33.31], [2.71, 1.57, 33.31], [1.49, 6.06, 32.46], [1.94, 1.08, 31.27], [2.27, 6.55, 30.38], [3.89, 0.58, 30.39], [1.21, 0.63, 29.27], [2.67, 1.57, 29.25], [1.54, 6.07, 28.51]], "relaxed_positions_A": [[4.74, 6.53, 6.94], [2.47, 2.19, 7.07], [0.58, 4.11, 7.17], [3.53, 3.79, 7.71], [2.83, 0.3, 7.68], [0.92, 2.32, 7.98], [0.65, 5.93, 7.86], [0.73, 0.36, 8.01], [2.71, 5.44, 8.7], [4.52, 2.68, 8.92], [1.71, 2.8, 9.61], [5.45, 5.62, 9.55], [3.28, 0.34, 9.74], [6.03, 7.36, 10.58], [5.73, 3.83, 10.5], [3.5, 5.82, 10.34], [3.4, 2.08, 10.42], [3.7, 4.1, 11.08], [5.14, 1.73, 11.35], [2.12, 6.5, 11.39], [4.9, 6.46, 12.0], [2.43, 1.81, 12.08], [0.98, 4.07, 12.33], [3.08, 3.73, 12.99], [2.74, 0.0, 12.99], [0.55, 2.1, 12.99], [0.89, 5.83, 12.99], [0.64, 0.35, 13.66], [2.79, 5.52, 13.9], [4.56, 2.76, 13.98], [1.82, 2.76, 14.56], [5.53, 5.52, 14.65], [3.37, 0.35, 14.89], [0.0, 0.0, 15.55], [0.35, 3.73, 15.55], [3.63, 5.83, 15.55], [3.28, 2.1, 15.55], [3.72, 4.07, 16.21], [5.18, 1.79, 16.45], [2.17, 6.49, 16.54], [4.91, 6.49, 17.12], [2.44, 1.79, 17.2], [0.98, 4.07, 17.44], [3.08, 3.73, 18.11], [2.74, 0.0, 18.11], [0.55, 2.1, 18.11], [0.89, 5.83, 18.11], [0.64, 0.35, 18.77], [2.79, 5.52, 19.01], [4.56, 2.76, 19.1], [1.82, 2.76, 19.67], [5.53, 5.52, 19.76], [3.37, 0.35, 20.0], [0.0, 0.0, 20.66], [0.35, 3.73, 20.66], [3.63, 5.83, 20.66], [3.28, 2.1, 20.66], [3.72, 4.07, 21.32], [5.16, 1.81, 21.63], [2.14, 6.48, 21.62], [4.87, 6.52, 22.21], [2.43, 1.82, 22.32], [0.93, 4.06, 22.6], [3.06, 3.61, 23.2], [2.66, 0.06, 23.15], [0.54, 2.14, 23.3], [0.87, 5.86, 23.17], [0.7, 0.32, 23.84], [2.82, 5.43, 23.98], [4.48, 2.68, 24.25], [1.84, 2.68, 24.9], [5.5, 5.67, 24.83], [3.11, 0.23, 25.54], [0.24, -0.07, 25.7], [0.55, 3.35, 26.45], [3.59, 5.78, 25.6], [3.4, 2.16, 25.94], [4.05, 4.07, 26.52], [5.19, 1.52, 26.5], [1.97, 5.97, 26.52], [0.44, 3.52, 39.08], [5.49, 1.5, 38.41], [2.46, 3.06, 38.41], [5.12, 3.01, 37.27], [1.23, 4.03, 37.27], [4.77, 1.04, 36.37], [0.44, 3.53, 35.21], [5.54, 1.53, 34.35], [2.4, 3.04, 34.35], [5.13, 3.04, 33.25], [1.21, 4.01, 33.25], [4.76, 1.04, 32.4], [0.44, 3.53, 31.2], [5.53, 1.53, 30.31], [2.4, 3.02, 30.29], [5.17, 3.09, 29.2], [1.19, 3.96, 29.16], [4.77, 1.08, 28.43], [4.32, 6.01, 39.08], [3.9, 3.98, 38.41], [0.87, 5.55, 38.41], [3.52, 5.5, 37.27], [5.11, 6.52, 37.27], [3.18, 3.52, 36.37], [4.32, 6.01, 35.21], [3.95, 4.01, 34.35], [0.81, 5.53, 34.35], [3.54, 5.53, 33.25], [5.09, 6.5, 33.25], [3.18, 3.53, 32.39], [4.33, 6.02, 31.22], [3.96, 4.04, 30.32], [0.81, 5.51, 30.34], [3.63, 5.53, 29.21], [5.06, 6.53, 29.21], [3.2, 3.52, 28.39], [2.03, 1.04, 39.08], [2.3, 6.47, 38.41], [4.05, 0.58, 38.41], [1.24, 0.53, 37.27], [2.83, 1.55, 37.27], [1.58, 6.01, 36.37], [2.03, 1.04, 35.21], [2.35, 6.5, 34.35], [3.99, 0.56, 34.35], [1.26, 0.56, 33.25], [2.8, 1.53, 33.25], [1.58, 6.01, 32.4], [2.03, 1.04, 31.2], [2.35, 6.5, 30.33], [3.98, 0.55, 30.33], [1.3, 0.54, 29.2], [2.74, 1.51, 29.13], [1.6, 6.0, 28.47]], "largest_force_eV_per_A": 0.07}, "notes_on_the_results": {"warnings": ["Alone, the slab of LiNbO₃ has rearranged, moving an atom of O by 2.3 Å. Its bare levels are that slab's, and the work is measured against it.", "The method joins the film to the table's slab again only where under 0.5 J/m² of work is left, so this joined cell is the search's own, and may not be the lowest. A lower one would have a higher work, and could have another line-up and dipole.", "The comparison with measurements had each search's own bare slabs and joined cell, so it doesn't test a work that is found this way.", "The comparison with measurements had no search of the whole zone, and took every spin–orbit shift from r²SCAN, so it doesn't test how the edges of LiNbO₃ are found here."]}, "run_times": ["structure search with the learned potential PET-MAD and D3 (134 atoms): 287 s on 16 vCPUs (Intel Xeon).", "r²SCAN+rVV10 potentials and edges of a bulk crystal in our DFT code (10 atoms): 6 s on 16 vCPUs (AMD EPYC).", "HSE06 band edges of a bulk crystal in our DFT code (10 atoms): 9 s on 16 vCPUs (AMD EPYC).", "r²SCAN+rVV10 relaxation of a slab in our DFT code, 5 runs (54 to 134 atoms): 38 to 466 s each on 16 vCPUs (AMD EPYC, Intel Xeon).", "r²SCAN+rVV10 single point of a slab in our DFT code, 5 runs (54 to 134 atoms): 30 to 363 s each on 16 vCPUs (AMD EPYC, Intel Xeon).", "r²SCAN+rVV10 single point of the table's slab in our DFT code (80 atoms): 101 s on 16 vCPUs (Intel Xeon).", "HSE06 band edges of LiNbO₃, at listed points and over the zone, in our DFT code (10 atoms): 19 s on 16 vCPUs (AMD EPYC)."]}